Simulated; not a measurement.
{"series": "Thermal ALD on NiSi(111) from Ni(iPr-amd)2", "what_changes": "the co-reactant", "about": "These values are gathered from the members' own records, and the series may have further members that aren't given here. A pair of members is compared in the methods that have both. The methods disagree on it if two put it in opposite orders, each by more than any stated margin, and it's otherwise too close to tell if one is within that margin. Signs are counted likewise. A percentage is null where the mean size is within the margin. Agreement between methods doesn't show that they're right.", "quantities": [{"quantity": "the width of the film's window of self-limited growth up to 400 °C, in K (25 for each temperature in it)", "methods_and_checks": ["Our own mean-field simulations of thermal ALD on one face of the film, every 25 °C from 50 to 650 °C, with rate constants from plane-wave DFT: rev-vdW-DF2's structures and vibrations, and each functional's single points. Doses are 10 Pa of the precursor for 2 s and 100 Pa of each co-reactant for 10 s. optB88-vdW is close kin to rev-vdW-DF2, and RPBE has no dispersion, which can give a molecule a false barrier to landing. The model has only the film's own surface and buries free carbon only where a quantity says so, so it can miss the decomposition that ends a real window. It assumes that by-products never return, so that an uphill cycle can run, that a dose of Si or B limits itself, and that just one layer of a compound film can react in a cycle, and mixes freely. It also assumes that H and a co-reactant's own species don't crowd the precursor's, though in DFT's layers they do. Many windows rest on that, so a note gives rev-vdW-DF2's value with shared crowding where it differs. Each cycle has its own list of steps, whose choice can change a carbon-bearing precursor's growth hundreds of times, and decide whether there is any. A full layer can jam, since a step's products need their whole size in it, which can give a false lack of growth. Growth can be very sensitive to those sizes: making one residue 7% smaller cut one cycle's a hundredfold, and giving fragments that differ only in H their own sizes, in place of one, moved some onsets by over 200 K, in several functionals alike. Growth counts as the film's where it's near its composition, the precursor doesn't go on depositing with its residues, and no one foreign solid stays favoured, with over one atom a nm² of its foreign elements on the face, through all the doses (in unlimited growth, the precursor's) of the last cycle, or of most of the last ones where they swing. One usually is after some dose, so a real film may be impure. Growth doesn't count as self-limited where a longer dose of the precursor, or of a co-reactant with Al or Zn, was found to raise the deposit steeply, to several layers. All four functionals put every checked deposition from a halide, a carbonyl or RuO4 too far uphill, by about half of its enthalpy's mean size, so a lack of growth, or etching, may be false even where they agree. This model missed our pass mark against published processes (70% of each outcome right, and temperatures within 50 K, better than guessing their median and 75% in order). So did an earlier version, whose cases guided its changes. It ran at its own doses, on flat faces, and is fitted to no case, but wasn't built blind to any. Growth counted, self-limited or not, at any temperature that the paper tried, unless one foreign solid stayed favoured. The figures are rev-vdW-DF2's. Its new cases are too few for a pass. Of 6 processes that grew the metal, it grew it in 3, but all of those are just old cases with one more dose. In 6 that grew an oxide or a nitride, it grew no metal, but nothing else either. For 7 precursors, its temperatures of decomposition were a mean 219 K from the published ones (42% of the absolute temperature; +162 K with its sign), or 120 K (23%; +40 K) if their carbon can become graphite, against 85 K for guessing their median. Many of the published ones are only upper bounds, and one is disputed. On the old cases, which are no test of the changes, it grew the metal in 19 of the 24 that did (RPBE in 4, and rev-vdW-DF2 in 2 if every adsorbate crowds every other), and wrongly in 3 of the 11 that didn't. It was off by 78 K (16%; +58 K) in 18 lowest reported temperatures of growth, against 47 K for guessing, and by 267 K (50%; +255 K) in 8 of decomposition, or 126 K (24%; +37 K) with graphite, against 86 K. Temperatures outside 50 to 650 °C count as those ends, and without graphite 9 of the 15 precursors didn't decompose below 650 °C. Most of the processes that grew the metal burn the ligands of Ru, Rh or Ir, and none confirms the model's growth from a chloride, or of a silicide or an aluminide. The model also missed our pass mark on published processes for Co, Cu, Ni, Pt, W and four nitrides, with no silicide or aluminide among them. They were listed beforehand, but the model was then changed after runs on closely related cycles, and a few weren't calculated. In rev-vdW-DF2 it grew the metal in 13 of 15 that did (7 if every adsorbate crowds every other, and 4 in RPBE), though two of those were only a Cu precursor's own decomposition. The count stayed at 13 until more of nitrogen's steps were added, which made it 14, but that came after these results had been seen, so the gain is no test. It grew the metal in just 2 of 12 more that had been set aside as poorer tests. It grew a conducting nitride in 2 of 10 that did, and only from 450 °C. Of 28 that gave an oxide, another nitride or nothing, it wrongly grew the conductor in 11 (4 with that crowding), and nothing in 14. With O₂ or O₃ as the only co-reactant, all 12 processes of Co, Cu, Ni and W really gave oxides, but it gave the metal in 7. It was off by a mean 122 K (23% of the absolute temperature; +89 K with its sign) in 11 lowest reported temperatures of growth, most of all on the nitrides, against 79 K for guessing their median. In 11 temperatures of decomposition, many only bounds and none on Cu or Ni, it was off by 264 K (51%; +264 K), or 135 K (26%; +84 K) with graphite, against 66 K. Those figures count as 650 °C the 2 that didn't grow below that, and the 7 that didn't decompose (1 with graphite)."], "members": [{"member": "Si2Cl6 and then H2", "note": "Any metal from the precursor by itself grows at this compound face's rates, though it would soon cover the face, so such growth may be false. At 550 to 600 °C in optB88-vdW the deposit rises in step with the precursor's dose, though the precursor alone deposits almost nothing. That run has only the shared steps, and may crowd the precursor's own O, N or Si differently, so either result may be false. As the precursor lands, a ligand already lets go of much of its hold on the metal, so its binding includes that, and its first barriers aren't those of the whole molecule. Whether a search finds such a form is partly chance, and can make similar precursors' binding differ by over 2 eV. The precursor's carbon has no sink in the model's main runs, so any that stays shuts the face, and limits the growth by assumption. A lack of deposition by the precursor alone, or a window's upper end, is therefore no sign that it's stable. In the other limit, if its carbon can also become graphite with no barrier, which may be too easy, the precursor alone first goes on depositing at 375 °C in rev-vdW-DF2. Only bare C atoms and chains become graphite, so any other fragments can jam the face, and delay that by over 100 K.", "rev-vdW-DF2": 0.0, "r²SCAN+rVV10": 0.0, "optB88-vdW": 0.0, "RPBE": 0.0}, {"member": "Si2H6", "note": "Any metal from the precursor by itself grows at this compound face's rates, though it would soon cover the face, so such growth may be false. At 550 to 600 °C in optB88-vdW the deposit rises in step with the precursor's dose, though the precursor alone deposits almost nothing. That run has only the shared steps, and may crowd the precursor's own O, N or Si differently, so either result may be false. As the precursor lands, a ligand already lets go of much of its hold on the metal, so its binding includes that, and its first barriers aren't those of the whole molecule. Whether a search finds such a form is partly chance, and can make similar precursors' binding differ by over 2 eV. The precursor's carbon has no sink in the model's main runs, so any that stays shuts the face, and limits the growth by assumption. A lack of deposition by the precursor alone, or a window's upper end, is therefore no sign that it's stable. In the other limit, if its carbon can also become graphite with no barrier, which may be too easy, the precursor alone first goes on depositing at 375 °C in rev-vdW-DF2. Only bare C atoms and chains become graphite, so any other fragments can jam the face, and delay that by over 100 K. Growth counts as self-limited at 525 °C in optB88-vdW, though it's unlimited at a lower temperature. Only thresholds tell the two apart, so it may still rise in step with the dose.", "rev-vdW-DF2": 0.0, "r²SCAN+rVV10": 0.0, "optB88-vdW": 0.0, "RPBE": 0.0}, {"member": "Si3H8", "note": "Any metal from the precursor by itself grows at this compound face's rates, though it would soon cover the face, so such growth may be false. At 550 to 600 °C in optB88-vdW the deposit rises in step with the precursor's dose, though the precursor alone deposits almost nothing. That run has only the shared steps, and may crowd the precursor's own O, N or Si differently, so either result may be false. As the precursor lands, a ligand already lets go of much of its hold on the metal, so its binding includes that, and its first barriers aren't those of the whole molecule. Whether a search finds such a form is partly chance, and can make similar precursors' binding differ by over 2 eV. The precursor's carbon has no sink in the model's main runs, so any that stays shuts the face, and limits the growth by assumption. A lack of deposition by the precursor alone, or a window's upper end, is therefore no sign that it's stable. In the other limit, if its carbon can also become graphite with no barrier, which may be too easy, the precursor alone first goes on depositing at 375 °C in rev-vdW-DF2. Only bare C atoms and chains become graphite, so any other fragments can jam the face, and delay that by over 100 K. Growth counts as self-limited at 525 °C in optB88-vdW, though it's unlimited at a lower temperature. Only thresholds tell the two apart, so it may still rise in step with the dose.", "rev-vdW-DF2": 0.0, "r²SCAN+rVV10": 0.0, "optB88-vdW": 0.0, "RPBE": 0.0}, {"member": "SiCl4 and then H2", "note": "Any metal from the precursor by itself grows at this compound face's rates, though it would soon cover the face, so such growth may be false. At 550 to 600 °C in optB88-vdW the deposit rises in step with the precursor's dose, though the precursor alone deposits almost nothing. That run has only the shared steps, and may crowd the precursor's own O, N or Si differently, so either result may be false. As the precursor lands, a ligand already lets go of much of its hold on the metal, so its binding includes that, and its first barriers aren't those of the whole molecule. Whether a search finds such a form is partly chance, and can make similar precursors' binding differ by over 2 eV. The precursor's carbon has no sink in the model's main runs, so any that stays shuts the face, and limits the growth by assumption. A lack of deposition by the precursor alone, or a window's upper end, is therefore no sign that it's stable. In the other limit, if its carbon can also become graphite with no barrier, which may be too easy, the precursor alone first goes on depositing at 375 °C in rev-vdW-DF2. Only bare C atoms and chains become graphite, so any other fragments can jam the face, and delay that by over 100 K.", "rev-vdW-DF2": 0.0, "r²SCAN+rVV10": 0.0, "optB88-vdW": 0.0, "RPBE": 0.0}, {"member": "SiH2Cl2", "note": "Any metal from the precursor by itself grows at this compound face's rates, though it would soon cover the face, so such growth may be false. At 550 to 600 °C in optB88-vdW the deposit rises in step with the precursor's dose, though the precursor alone deposits almost nothing. That run has only the shared steps, and may crowd the precursor's own O, N or Si differently, so either result may be false. As the precursor lands, a ligand already lets go of much of its hold on the metal, so its binding includes that, and its first barriers aren't those of the whole molecule. Whether a search finds such a form is partly chance, and can make similar precursors' binding differ by over 2 eV. The precursor's carbon has no sink in the model's main runs, so any that stays shuts the face, and limits the growth by assumption. A lack of deposition by the precursor alone, or a window's upper end, is therefore no sign that it's stable. In the other limit, if its carbon can also become graphite with no barrier, which may be too easy, the precursor alone first goes on depositing at 375 °C in rev-vdW-DF2. Only bare C atoms and chains become graphite, so any other fragments can jam the face, and delay that by over 100 K. Growth counts as self-limited at 525 °C in optB88-vdW, though it's unlimited at a lower temperature. Only thresholds tell the two apart, so it may still rise in step with the dose.", "rev-vdW-DF2": 0.0, "r²SCAN+rVV10": 0.0, "optB88-vdW": 0.0, "RPBE": 0.0}, {"member": "SiH2I2", "note": "Any metal from the precursor by itself grows at this compound face's rates, though it would soon cover the face, so such growth may be false. At 550 to 600 °C in optB88-vdW the deposit rises in step with the precursor's dose, though the precursor alone deposits almost nothing. That run has only the shared steps, and may crowd the precursor's own O, N or Si differently, so either result may be false. As the precursor lands, a ligand already lets go of much of its hold on the metal, so its binding includes that, and its first barriers aren't those of the whole molecule. Whether a search finds such a form is partly chance, and can make similar precursors' binding differ by over 2 eV. The precursor's carbon has no sink in the model's main runs, so any that stays shuts the face, and limits the growth by assumption. A lack of deposition by the precursor alone, or a window's upper end, is therefore no sign that it's stable. In the other limit, if its carbon can also become graphite with no barrier, which may be too easy, the precursor alone first goes on depositing at 375 °C in rev-vdW-DF2. Only bare C atoms and chains become graphite, so any other fragments can jam the face, and delay that by over 100 K. Growth counts as self-limited at 525 °C in optB88-vdW, though it's unlimited at a lower temperature. Only thresholds tell the two apart, so it may still rise in step with the dose.", "rev-vdW-DF2": 0.0, "r²SCAN+rVV10": 0.0, "optB88-vdW": 0.0, "RPBE": 0.0}, {"member": "SiH3CH3", "note": "Any metal from the precursor by itself grows at this compound face's rates, though it would soon cover the face, so such growth may be false. At 550 to 600 °C in optB88-vdW the deposit rises in step with the precursor's dose, though the precursor alone deposits almost nothing. That run has only the shared steps, and may crowd the precursor's own O, N or Si differently, so either result may be false. As the precursor lands, a ligand already lets go of much of its hold on the metal, so its binding includes that, and its first barriers aren't those of the whole molecule. Whether a search finds such a form is partly chance, and can make similar precursors' binding differ by over 2 eV. The precursor's carbon has no sink in the model's main runs, so any that stays shuts the face, and limits the growth by assumption. A lack of deposition by the precursor alone, or a window's upper end, is therefore no sign that it's stable. In the other limit, if its carbon can also become graphite with no barrier, which may be too easy, the precursor alone first goes on depositing at 375 °C in rev-vdW-DF2. Only bare C atoms and chains become graphite, so any other fragments can jam the face, and delay that by over 100 K.", "rev-vdW-DF2": 0.0, "r²SCAN+rVV10": 0.0, "optB88-vdW": 0.0, "RPBE": 0.0}, {"member": "SiH3Cl", "note": "Any metal from the precursor by itself grows at this compound face's rates, though it would soon cover the face, so such growth may be false. At 550 to 600 °C in optB88-vdW the deposit rises in step with the precursor's dose, though the precursor alone deposits almost nothing. That run has only the shared steps, and may crowd the precursor's own O, N or Si differently, so either result may be false. As the precursor lands, a ligand already lets go of much of its hold on the metal, so its binding includes that, and its first barriers aren't those of the whole molecule. Whether a search finds such a form is partly chance, and can make similar precursors' binding differ by over 2 eV. The precursor's carbon has no sink in the model's main runs, so any that stays shuts the face, and limits the growth by assumption. A lack of deposition by the precursor alone, or a window's upper end, is therefore no sign that it's stable. In the other limit, if its carbon can also become graphite with no barrier, which may be too easy, the precursor alone first goes on depositing at 375 °C in rev-vdW-DF2. Only bare C atoms and chains become graphite, so any other fragments can jam the face, and delay that by over 100 K. Growth counts as self-limited at 525 °C in optB88-vdW, though it's unlimited at a lower temperature. Only thresholds tell the two apart, so it may still rise in step with the dose.", "rev-vdW-DF2": 0.0, "r²SCAN+rVV10": 0.0, "optB88-vdW": 0.0, "RPBE": 0.0}, {"member": "SiH3N(CH3)2", "note": "Any metal from the precursor by itself grows at this compound face's rates, though it would soon cover the face, so such growth may be false. At 550 to 600 °C in optB88-vdW the deposit rises in step with the precursor's dose, though the precursor alone deposits almost nothing. That run has only the shared steps, and may crowd the precursor's own O, N or Si differently, so either result may be false. As the precursor lands, a ligand already lets go of much of its hold on the metal, so its binding includes that, and its first barriers aren't those of the whole molecule. Whether a search finds such a form is partly chance, and can make similar precursors' binding differ by over 2 eV. The precursor's carbon has no sink in the model's main runs, so any that stays shuts the face, and limits the growth by assumption. A lack of deposition by the precursor alone, or a window's upper end, is therefore no sign that it's stable. In the other limit, if its carbon can also become graphite with no barrier, which may be too easy, the precursor alone first goes on depositing at 375 °C in rev-vdW-DF2. Only bare C atoms and chains become graphite, so any other fragments can jam the face, and delay that by over 100 K.", "rev-vdW-DF2": 0.0, "r²SCAN+rVV10": 0.0, "optB88-vdW": 0.0, "RPBE": 0.0}, {"member": "SiH4", "note": "Any metal from the precursor by itself grows at this compound face's rates, though it would soon cover the face, so such growth may be false. At 550 to 600 °C in optB88-vdW the deposit rises in step with the precursor's dose, though the precursor alone deposits almost nothing. That run has only the shared steps, and may crowd the precursor's own O, N or Si differently, so either result may be false. As the precursor lands, a ligand already lets go of much of its hold on the metal, so its binding includes that, and its first barriers aren't those of the whole molecule. Whether a search finds such a form is partly chance, and can make similar precursors' binding differ by over 2 eV. The precursor's carbon has no sink in the model's main runs, so any that stays shuts the face, and limits the growth by assumption. A lack of deposition by the precursor alone, or a window's upper end, is therefore no sign that it's stable. In the other limit, if its carbon can also become graphite with no barrier, which may be too easy, the precursor alone first goes on depositing at 375 °C in rev-vdW-DF2. Only bare C atoms and chains become graphite, so any other fragments can jam the face, and delay that by over 100 K. Growth counts as self-limited at 525 °C in optB88-vdW, though it's unlimited at a lower temperature. Only thresholds tell the two apart, so it may still rise in step with the dose.", "rev-vdW-DF2": 0.0, "r²SCAN+rVV10": 0.0, "optB88-vdW": 0.0, "RPBE": 0.0}, {"member": "SiH4 and then H2", "note": "Any metal from the precursor by itself grows at this compound face's rates, though it would soon cover the face, so such growth may be false. At 550 to 600 °C in optB88-vdW the deposit rises in step with the precursor's dose, though the precursor alone deposits almost nothing. That run has only the shared steps, and may crowd the precursor's own O, N or Si differently, so either result may be false. As the precursor lands, a ligand already lets go of much of its hold on the metal, so its binding includes that, and its first barriers aren't those of the whole molecule. Whether a search finds such a form is partly chance, and can make similar precursors' binding differ by over 2 eV. The precursor's carbon has no sink in the model's main runs, so any that stays shuts the face, and limits the growth by assumption. A lack of deposition by the precursor alone, or a window's upper end, is therefore no sign that it's stable. In the other limit, if its carbon can also become graphite with no barrier, which may be too easy, the precursor alone first goes on depositing at 375 °C in rev-vdW-DF2. Only bare C atoms and chains become graphite, so any other fragments can jam the face, and delay that by over 100 K.", "rev-vdW-DF2": 0.0, "r²SCAN+rVV10": 0.0, "optB88-vdW": 0.0, "RPBE": 0.0}, {"member": "SiHCl3 and then H2", "note": "Any metal from the precursor by itself grows at this compound face's rates, though it would soon cover the face, so such growth may be false. At 550 to 600 °C in optB88-vdW the deposit rises in step with the precursor's dose, though the precursor alone deposits almost nothing. That run has only the shared steps, and may crowd the precursor's own O, N or Si differently, so either result may be false. As the precursor lands, a ligand already lets go of much of its hold on the metal, so its binding includes that, and its first barriers aren't those of the whole molecule. Whether a search finds such a form is partly chance, and can make similar precursors' binding differ by over 2 eV. The precursor's carbon has no sink in the model's main runs, so any that stays shuts the face, and limits the growth by assumption. A lack of deposition by the precursor alone, or a window's upper end, is therefore no sign that it's stable. In the other limit, if its carbon can also become graphite with no barrier, which may be too easy, the precursor alone first goes on depositing at 375 °C in rev-vdW-DF2. Only bare C atoms and chains become graphite, so any other fragments can jam the face, and delay that by over 100 K.", "rev-vdW-DF2": 0.0, "r²SCAN+rVV10": 0.0, "optB88-vdW": 0.0, "RPBE": 0.0}], "agreement": {"margin": 25.0, "all methods but RPBE": {"on_each_member's_sign": {"agree": 0, "disagree": 0, "too_close_to_tell": 12}, "on_each_pair's_order": {"agree": 0, "disagree": 0, "too_close_to_tell": 66}}, "all methods": {"on_each_member's_sign": {"agree": 0, "disagree": 0, "too_close_to_tell": 12}, "on_each_pair's_order": {"agree": 0, "disagree": 0, "too_close_to_tell": 66}}, "r²SCAN+rVV10 against rev-vdW-DF2": {"on_each_member's_sign": {"agree": 0, "disagree": 0, "too_close_to_tell": 12}, "on_each_pair's_order": {"agree": 0, "disagree": 0, "too_close_to_tell": 66}, "mean_difference": 0.0, "mean_absolute_difference_as_percent_of_the_mean_size": null, "mean_absolute_difference_in_changes_between_members_as_percent_of_their_mean_size": null}, "optB88-vdW against rev-vdW-DF2": {"on_each_member's_sign": {"agree": 0, "disagree": 0, "too_close_to_tell": 12}, "on_each_pair's_order": {"agree": 0, "disagree": 0, "too_close_to_tell": 66}, "mean_difference": 0.0, "mean_absolute_difference_as_percent_of_the_mean_size": null, "mean_absolute_difference_in_changes_between_members_as_percent_of_their_mean_size": null}, "RPBE against rev-vdW-DF2": {"on_each_member's_sign": {"agree": 0, "disagree": 0, "too_close_to_tell": 12}, "on_each_pair's_order": {"agree": 0, "disagree": 0, "too_close_to_tell": 66}, "mean_difference": 0.0, "mean_absolute_difference_as_percent_of_the_mean_size": null, "mean_absolute_difference_in_changes_between_members_as_percent_of_their_mean_size": null}}}]}